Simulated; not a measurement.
{"formula": "Ce5CmN6", "space_group": "C2/m", "property": "magnetic ground state among collinear orders", "method": {"name": "r²SCAN", "program": "dft", "known_error": "On compounds of Ce, Yb and the actinides in our tests, it told rightly whether a magnet has a net moment or is an antiferromagnet in 29 of 41, and gave moments to 30 of 43 that have no magnetic order."}, "notes": ["The moments are spins alone, and a site's is that within a sphere whose radius is about 0.4 of its atom's shortest bond.", "A label such as Ce1 counts that element's sites, in the structure's order.", "The values with spin–orbit coupling rest on a further run, with no atom moved and the spins started along c. All the others leave it out.", "Nearly all the compounds of Cm from which the hull is built are copies of like elements' compounds, so a missing competing phase is likelier than usual.", "r²SCAN leaves the 4f electron of trivalent Ce at the Fermi level, which can make an insulator a metal. A partly filled 4f shell has several states in r²SCAN, and a calculation can end in one that is up to 0.1 eV per atom above the lowest.", "r²SCAN can give a metal moments that are too large, or that the real one lacks, and can choose the wrong order.", "The moment on Ce is the spin alone, without the orbital moment, which opposes the spin and is usually larger."], "caution": "Some of these results are doubtful; see the notes after them.", "values": {"magnetic_order": "ferrimagnetic", "kind_of_order_is_decided_in_this_method": false, "net_moment_μB_per_formula_unit": 3.71, "magnetisation_T": 0.22, "site_moments_μB": {"Ce1": -0.55, "Ce2": -0.54, "Ce3": -0.56, "Cm": 6.48}, "spin_polarisation_at_fermi_level_percent": -70, "with_spin_orbit": {"sizes_of_spin_moments_μB": {"Ce": 0.53, "Cm": 6.28}, "net_spin_moment_μB_per_formula_unit": 3.61}, "without_it_on_the_same_k_points": {"sizes_of_spin_moments_μB": {"Ce": 0.56, "Cm": 6.47}, "net_spin_moment_μB_per_formula_unit": 3.6}, "list_of_orders": [{"order": "the ground state's order (spins opposed in none of the Cm–Cm pairs at 6.21 Å, all of the Ce2–Cm pairs at 3.58 Å and all of the Ce3–Cm pairs at 3.59 Å)", "energy_meV_per_magnetic_atom": -1.5}, {"order": "spins opposed in 1/4 of the Cm–Cm pairs at 6.21 Å, half of the Ce2–Cm pairs at 3.58 Å and none of the Ce3–Cm pairs at 3.59 Å", "energy_meV_per_magnetic_atom": -0.4}, {"order": "parallel spins", "energy_meV_per_magnetic_atom": 0}]}, "structure": {"cell": {"a": 6.212, "b": 10.754, "c": 6.211, "beta": 109.48}, "sites": [["Ce", "2a", 0, 0, 0], ["Ce", "4g", 0, 0.3335, 0], ["Ce", "4h", 0, 0.1667, 0.5], ["Cm", "2d", 0, 0.5, 0.5], ["N", "4i", 0.2498, 0, 0.7513], ["N", "8j", 0.2507, 0.3328, 0.7507]], "relaxed_in": "r²SCAN", "starting_structure": "a guess, made by putting other elements into another crystal's structure, with its cell estimated from like compounds, by learned potentials and a fit to DFT's volumes"}, "ground_state": {"method": "r²SCAN", "program": "dft", "energy_above_hull_meV_per_atom": 4}, "notes_on_the_results": {"notes": ["By their coarse meshes of k-points, the list's energies can be several meV off.", "The polarisation is averaged over about 0.1 eV, and is negative since it favours the minority spin.", "The magnetic order is undecided, since the lowest states are too close to rank with confidence. One of them has opposed spins and no net moment, and the values are for another. Spins are opposed in all of the Ce2–Cm pairs at 3.58 Å and in none of the Ce1–Ce2 pairs at 3.59 Å.", "This is the lowest state found from 45 collinear starts. The list's distances and energies, per Ce or Cm atom, are from rougher runs with fewer k-points, on the structure relaxed from parallel spins. With the full k-points, and relaxed only where that promised a gain, this state lies 1.6 meV per Ce or Cm atom below parallel spins. Relaxing this order promised next to no gain, so its structure is the one to which the parallel start relaxed. The list leaves out further states, from +1.0 up."]}}